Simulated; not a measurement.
{"formula": "Sc2CuAl3", "space_group": "Pmm2", "property": "orbital make-up of the electronic states", "method": {"name": "r²SCAN, with Löwdin's projections of the states", "program": "our DFT code", "known_error": "In our tests on 61 crystals, our DFT code and VASP agreed within 0.05 eV on a centre and 1 point on a share nine times in ten, but another choice of orbitals often changes a share by 10 to 60% of itself, and typically moves a centre by 0.1 eV, or by 0.3 for an early metal's d and 0.7 for a metal's p."}, "notes": ["Our DFT code projects the states on free atoms' orbitals, made orthogonal by Löwdin's method, and our own script averages over energy, so counts and shares are approximate.", "A shell's centre is the mean energy of the middle 80% of its filled states, over all its element's atoms, and its marks are the means around their 10% and 90% points. Its count includes its share of the bonds, so a formally empty shell has one too.", "Energies are from the Fermi level, and states are counted down to −12 eV, or −17 for Sc 3d and Al 3p. A shell may have gaps between its marks, so its centre is a mean and needn't be a level. Weight in a distant band can pull a mark far out, and the centre too.", "Densities of states are of both spins, and are converged to about 5%, except beside narrow peaks and in dips. Those at the Fermi level are averaged over about 0.1 eV, so beside a steep edge they take in its tail.", "The rest of the states lies in shells that aren't named, such as most elements' outer s, or in no orbital, as between the atoms. Most metals' empty p shells aren't projected on, so their neighbours' counts and shares take in part of that weight.", "The d shell of Sc is wide enough to take in part of the neighbours' states, so its weight in the filled states and at the Fermi level can be too high."], "caution": "The crystal's structure or ground state is in some doubt; see the notes after the results.", "structure": {"cell": {"a": 3.192, "b": 4.373, "c": 7.568}, "sites": [["Sc", "1a", 0, 0, 0], ["Sc", "1b", 0, 0.5, 0.4955], ["Cu", "1c", 0.5, 0, 0.3274], ["Al", "1c", 0.5, 0, 0.6516], ["Al", "1d", 0.5, 0.5, 0.1742], ["Al", "1d", 0.5, 0.5, 0.832]], "relaxed_in": "r²SCAN", "starting_structure": "a guess, made by putting other elements into another crystal's structure, and relaxing or resizing it with learned potentials"}, "values": {"filled_shells": {"Sc 3d": {"electrons_per_atom": 1.9, "centre_eV": -1.68, "lower_mark_eV": -4.9, "upper_mark_eV": -0.2}, "Cu 3d": {"electrons_per_atom": 9.7, "centre_eV": -3.24, "lower_mark_eV": -3.8, "upper_mark_eV": -2.5}, "Al 3p": {"electrons_per_atom": 2.5, "centre_eV": -2.8, "lower_mark_eV": -6.3, "upper_mark_eV": -0.7}}, "states_at_the_fermi_level_per_eV_per_atom": 0.59, "mean_states_per_eV_per_atom_in_ranges_from_the_fermi_level": {"−1.5 to 0 eV": 0.56, "−0.3 to 0 eV": 0.6, "0 to 0.3 eV": 0.48, "0 to 1.5 eV": 0.44}, "shares_at_the_fermi_level_percent": {"Sc 3d": 61, "Al 3p": 24, "Cu 3d": 4, "the rest": 12}, "states_at_the_fermi_level_per_eV_per_atom_of_its_element": {"Sc 3d": 1.08, "Cu 3d": 0.14, "Al 3p": 0.28}}, "ground_state": {"method": "r²SCAN", "program": "our DFT code", "energy_above_hull_meV_per_atom": 51, "magnetic_order": "none"}, "notes_on_the_results": {"notes": ["Within 1.5 eV of the Fermi level the density of states, per eV and atom and averaged over about 0.1 eV, is highest (0.66) at −1.35 eV. Within 1.5 eV of the Fermi level it is lowest (0.38) at +0.90 eV.", "The remaining notes are on the crystal's structure and ground state.", "The crystal lies 51 meV per atom above another structure of this formula, one from our own calculations in space group R-3m."]}, "run_times": {"this_property": ["Our DFT code, r²SCAN single point with density of states (6 atoms, 440 k-points, 2,835-point k-mesh for the density of states): 17 s on 16 vCPUs (Intel Xeon)."]}}